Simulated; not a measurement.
{"series": "Adsorption of the disubstituted silanes, SiH2X2, on bare CoSi₂(111), ending in a Si–Co–Si trilayer", "what_changes": "the group X", "about": "These values are gathered from the members' own records, and the series may have further members that aren't given here. A pair of members is compared in the methods that have both. The methods disagree on it if two put it in opposite orders, each by more than any stated margin, and it's otherwise too close to tell if one is within that margin. Signs are counted likewise. A percentage is null where the mean size is within the margin. Agreement between methods doesn't show that they're right.", "quantities": [{"quantity": "adsorption energy, in eV", "methods_and_checks": ["Plane-wave PAW DFT, with one adsorbate in a periodic slab's cell. A learned potential proposed the poses, r²SCAN+rVV10 relaxed the best, and the other functionals took its lowest structure, which they relaxed again on metals and left as it was elsewhere, so another form may be lower in them. Each value is for the lowest structure found in which the adsorbate stays whole, counted from the clean slab and the free adsorbate, and is negative for binding. A member that reacted in every start, or in effect in its lowest structure, is missing. Reactions weren't searched for and no barrier was calculated, so a member with no remark on a lower product may be only metastable too. Members can also differ in their cell, as each one's coverage shows, and unlike surfaces in their slab's thickness and in how fully they're ended."], "members": [{"member": "SiH2Cl2", "note": "0.9 per nm²; no bond to the surface; the search also met a lower product of a reaction, at -1.48 eV in r²SCAN+rVV10; its class is unchecked against measurements", "r²SCAN+rVV10": -0.36, "rev-vdW-DF2": -0.34, "vdW-DF2": -0.33}, {"member": "SiH2I2", "note": "0.9 per nm²; I bonded to the surface's Co at 2.68 Å; the search also met a lower product of a reaction, at -2.81 eV in r²SCAN+rVV10; its class is unchecked against measurements", "r²SCAN+rVV10": -0.62, "rev-vdW-DF2": -0.53, "vdW-DF2": -0.44}, {"member": "SiH2(NMe2)2", "note": "0.9 per nm²; Si bonded to the surface's Co at 2.36 Å, with 2 Si–N bonds much stretched; its class is unchecked against measurements; its own record has a doubt", "r²SCAN+rVV10": -2.41, "rev-vdW-DF2": -2.09, "vdW-DF2": -0.79}, {"member": "SiH2(NEt2)2", "note": "0.9 per nm²; Si bonded to the surface's Co at 2.33 Å, with 2 Si–N bonds much stretched; the search also met a lower product of a reaction, at -3.02 eV in r²SCAN+rVV10; its class is unchecked against measurements; its own record has a doubt", "r²SCAN+rVV10": -2.27, "rev-vdW-DF2": -1.95}, {"member": "SiH2(NHtBu)2", "note": "0.9 per nm²; N bonded to the surface's Si at 2.11 Å; the search also met a lower product of a reaction, at -2.86 eV in r²SCAN+rVV10; its class is unchecked against measurements", "r²SCAN+rVV10": -1.04, "rev-vdW-DF2": -0.92, "vdW-DF2": -0.71}], "agreement": {"margin": 0.05, "all methods": {"on_each_member's_sign": {"agree": 5, "disagree": 0}, "on_each_pair's_order": {"agree": 10, "disagree": 0}}, "rev-vdW-DF2 against r²SCAN+rVV10": {"on_each_member's_sign": {"agree": 5, "disagree": 0}, "on_each_pair's_order": {"agree": 10, "disagree": 0}, "mean_difference": 0.174, "mean_absolute_difference_as_percent_of_the_mean_size": 13.0, "mean_absolute_difference_in_changes_between_members_as_percent_of_their_mean_size": 14.4}, "vdW-DF2 against r²SCAN+rVV10": {"on_each_member's_sign": {"agree": 4, "disagree": 0}, "on_each_pair's_order": {"agree": 6, "disagree": 0}, "mean_difference": 0.54, "mean_absolute_difference_as_percent_of_the_mean_size": 48.8, "mean_absolute_difference_in_changes_between_members_as_percent_of_their_mean_size": 74.9}}}]}